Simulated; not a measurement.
{"material": "Fm-3m InTe(100) on R-3m SrZrN₂(10-14)", "family": "metals on semiconductors and insulators", "design": {"substrate": "SrZrN2", "film": "InTe", "fit": 1}, "method": "One abrupt interface between two stoichiometric slabs in vacuum, at 0 K, with the film strained to the substrate. Indices are on the axes of each space group's standard setting. Each crystal was relaxed beforehand in r²SCAN+rVV10 in VASP. The learned potential PET-MAD ranked its faces and endings, and with D3 chose the arrangement, and but for magnetic metals and some other magnets set the film's thinning and inner displacements and each slab's far face, which DFT holds as they are. r²SCAN+rVV10 in our DFT code (PAW, 480 eV, dipole correction) relaxed up to 6 Å on each side of the interface, and the same atoms of each slab alone, for up to three pairs of endings. The values are those of the pair with the highest work of separation less the cost of its two cuts, which is the potential's less what the bare slabs gain in DFT. Band edges are those of the unstrained bulk crystals in HSE06, plus any spin–orbit shift from r²SCAN in VASP, lined up by the atoms' potentials in each slab's middle, and followed to the interface along any field there.", "check_against_measurements": {"summary": "The barriers were compared with published measurements on 249 pairs, whatever face was measured and with a pair's two barriers related by its measured gap, and were 0.45 eV off for electrons and 0.53 for holes (root mean square), with the largest misses on wide gaps. Their differences between two substrates under one metal beat predicting none, though for electrons only narrowly without the gaps of over 5 eV, but those between two metals on one substrate didn't: they were 0.44 eV off against 0.38, though 70% of those measured at 0.2 eV or more had the right sign. The works were compared with those of 62 pairs, mostly from liquid drops on ceramics or glass and then raised by 28% (the median by which the solid metals' calculated surface energies exceed their liquids' measured surface tensions), and were 0.76 J/m² too high on average, most of all on nitrides, SiC and diamond, and their differences were worse than predicting none (1.04 against 0.54 J/m²). The dipole is unchecked. Where two metals' barriers were calculated to differ by 0.65 eV or more, the measured difference was typically a third of that, so a ranking of metals is the calculation's, and may not hold in real contacts. The 25 electron barriers that were calculated at 0.6 eV or less, with 1.5 eV or more for holes, were 0.5 eV too low on average. About a fifth of the library was added after this comparison: most of its magnets, ordered alloys and semimetals, every crystal of over 24 atoms, and those with Pr, Nd or a noble gas. Eleven electron barriers with those metals, seven of them Cr's, were then 0.77 eV off, or 0.43 without Cr on BN, which was 2.2 eV too low. Three more were stopped unfinished.", "properties": {"electron barrier": {"bar": "missed, with an error in a change of substrate of 0.63 eV, against a bar of 0.40 and 1.31 for predicting no change", "least_change_taken_as_resolved": "0.65 eV"}, "hole barrier": {"bar": "missed, with an error in a change of substrate of 0.80 eV, against a bar of 0.40 and 1.71 for predicting no change", "least_change_taken_as_resolved": "0.8 eV"}}, "failed": {"a barrier's change between two metals on one substrate": "an error of 0.44 eV, against a bar of 0.40 and 0.38 for predicting no change", "work of separation": "an error in a change of 1.04 J/m², against a bar of 0.45 and 0.54 for predicting no change"}}, "known_limit": "Against measurements of liquid metals on crystals with a gap, this method's works of separation did worse than predicting no change. They are those of ideal, clean faces, and can be many times the measured ones, above all on diamond, SiC and nitrides. Our DFT code often warns that a k-mesh, which is shifted off Γ, lacks the crystal's symmetry. For 107 bulk crystals with that warning, the HSE06 gaps were within 0.1 eV of VASP's. Its effect on the slabs is untested.", "warnings": ["Nothing tests how far the two crystals would react in time, or whether this interface could be grown. Other faces, endings or oxygen contents can give very different values."], "caution": "Some of these results are doubtful; see the notes after them.", "substrate": {"formula": "SrZrN2", "space_group": "R-3m", "lattice_lengths_A": [3.37, 3.37, 17.731], "face": "(10-14)", "cells_in_the_ending": 1, "outer_planes_before_relaxing": "SrZrN, N at 0.3 Å, SrZrN at 2.5 Å, N at 2.8 Å", "on_the_relaxed_bare_face": "each element's outermost atom lies at a depth of 0.0 Å for Sr, 0.2 Å for N and 0.4 Å for Zr", "hse06_gap_eV": 1.15, "r2scan_rvv10_gap_without_spin_orbit_coupling_eV": 0.6, "spin_orbit_coupling_included": true, "bare_ionisation_energy_eV": 3.5, "bare_electron_affinity_eV": 2.35}, "film": {"formula": "InTe", "space_group": "Fm-3m", "lattice_lengths_A": [6.197, 6.197, 6.197], "face": "(100)", "cells_in_the_ending": 1, "outer_planes_before_relaxing": "InTe, InTe at 3.1 Å", "on_the_relaxed_bare_face": "each element's outermost atom lies at a depth of 0.0 Å for Te and 0.3 Å for In", "note": "The lattice lengths are the unstrained crystal's, and the bare levels the strained film's.", "bare_work_function_eV": 4.44}, "fit": "5 cells of InTe(100) on 4 of SrZrN₂(10-14), with [031] along [4-40-1], in 95.4 Å² and 200 atoms; the film is strained by +2.1% and −2.7% in the plane and +0.4% along its normal", "values": {"electron_barrier_eV": 0.69, "hole_barrier_eV": 0.46, "work_of_separation_J_per_m2": 0.74, "shortest_distance_across_A": 2.15, "interface_dipole_eV": 1.39}, "standard_errors": {"electron_barrier_eV": 0.2, "hole_barrier_eV": 0.2, "interface_dipole_eV": 0.2}, "definitions": {"electron_barrier_eV": "The substrate's conduction edge less the Fermi level.", "hole_barrier_eV": "The Fermi level less the substrate's valence edge.", "work_of_separation_J_per_m2": "The energy to part the interface into two relaxed slabs, with the film still strained.", "shortest_distance_across_A": "The shortest distance between an atom of the substrate and one of the film.", "interface_dipole_eV": "How far joining raises the film's levels against the substrate's, from where a common vacuum level puts them.", "standard_errors": "Rough allowances for tied endings, a field in a slab, charge in r²SCAN's bands or a semimetal's gap on the k-mesh. They aren't statistical, and leave out the method's own error."}, "search": ["the learned potential PET-MAD, with D3's dispersion, relaxed 32 placings, and has a work of separation of 0.84 J/m² for this one", "SrZrN₂ ends, before relaxing and in one cell of its face, in SrZrN, N at 0.3 Å, SrZrN at 2.5 Å, N at 2.8 Å", "InTe ends, before relaxing and in one cell of its face, in InTe, InTe at 3.1 Å"], "other_endings": [], "bonding": "shortest distance across 2.15 Å (In–N, the film's atom first); contacts within 1.17 times their covalent radii and 0.7 Å of both atoms' shortest: In–N 1.0 per nm² at 2.15 Å, Te–Sr 6.3 per nm² at 3.28–3.87 Å, In–Zr 1.0 per nm² at 3.46 Å, In–Sr 4.2 per nm² at 3.46–3.77 Å, Te–Zr 2.1 per nm² at 3.48–3.49 Å", "structure": {"cell_A": [[6.739, 7.076, 0.0], [-6.739, 7.076, 0.0], [0.0, 0.0, 48.0]], "symbols": "N Sr Zr N N Sr Zr N N Sr Zr N N Sr Zr N N Sr Zr N N Sr Zr N N Sr Zr N N Sr Zr N N Sr Zr N N Sr Zr N N Sr Zr N N Sr Zr N N Sr Zr N N Sr Zr N N Sr Zr N N Sr Zr N N Sr Zr N N Sr Zr N N Sr Zr N N Sr Zr N N Sr Zr N N Sr Zr N N Sr Zr N N Sr Zr N N Sr Zr N N Sr Zr N N Sr Zr N N Sr Zr N N Sr Zr N N Sr Zr N N Sr Zr N N Sr Zr N N Sr Zr N N Sr Zr N N Sr Zr N N Sr Zr N N Sr Zr N N Sr Zr N N Sr Zr N N Sr Zr N In Te In Te In Te In Te In Te In Te In Te In Te In Te In Te In Te In Te In Te In Te In Te In Te In Te In Te In Te In Te", "substrate_atoms": 160, "positions_from_the_learned_potential_A": [[-0.01, 8.83, 6.75], [5.05, 6.74, 6.53], [-1.68, 10.27, 6.96], [-0.01, 11.84, 6.96], [-1.69, 10.39, 9.04], [0.0, 8.35, 9.2], [-0.0, 12.0, 9.16], [5.05, 6.38, 9.32], [-0.0, 12.01, 11.45], [-1.68, 10.0, 11.61], [5.05, 6.46, 11.61], [-0.0, 7.98, 11.77], [5.05, 6.54, 13.89], [-0.0, 11.6, 14.05], [-0.0, 8.06, 14.05], [-1.68, 9.59, 14.21], [-0.0, 8.14, 16.33], [5.05, 6.13, 16.49], [-1.68, 9.67, 16.49], [-0.0, 11.19, 16.65], [-1.68, 9.75, 18.76], [-0.0, 7.73, 18.92], [-0.0, 11.27, 18.92], [5.05, 5.72, 19.09], [-0.0, 11.35, 21.2], [-1.68, 9.34, 21.36], [5.05, 5.8, 21.36], [-0.0, 7.32, 21.52], [5.05, 5.88, 23.64], [-0.0, 10.94, 23.8], [-0.0, 7.4, 23.8], [-1.68, 8.93, 23.96], [0.01, 7.48, 26.07], [5.06, 5.55, 26.22], [-1.69, 8.95, 26.24], [-0.0, 10.54, 26.36], [-1.67, 9.11, 28.39], [-3.42, 7.15, 28.98], [-3.33, 10.64, 28.44], [-1.71, 12.09, 28.6], [-3.38, 8.83, 6.75], [1.68, 6.74, 6.53], [1.69, 3.19, 6.96], [3.36, 4.77, 6.96], [1.68, 3.31, 9.04], [-3.37, 8.35, 9.2], [3.37, 4.92, 9.16], [1.68, 6.38, 9.32], [3.37, 4.93, 11.45], [1.68, 2.92, 11.61], [1.68, 6.46, 11.61], [-3.37, 7.98, 11.77], [1.68, 6.54, 13.89], [3.37, 4.52, 14.05], [-3.37, 8.06, 14.05], [1.68, 2.51, 14.21], [-3.37, 8.14, 16.33], [1.68, 6.13, 16.49], [1.68, 2.59, 16.49], [3.37, 4.11, 16.65], [1.68, 2.67, 18.76], [-3.37, 7.73, 18.92], [3.37, 4.2, 18.92], [1.68, 5.72, 19.09], [3.37, 4.28, 21.2], [1.68, 2.26, 21.36], [1.68, 5.8, 21.36], [-3.37, 7.32, 21.52], [1.68, 5.88, 23.64], [3.37, 3.87, 23.8], [-3.37, 7.4, 23.8], [1.68, 1.85, 23.96], [-3.36, 7.47, 26.06], [1.69, 5.51, 26.24], [1.68, 1.85, 26.24], [-3.36, 10.53, 26.34], [1.7, 1.99, 28.4], [-0.03, 0.05, 29.13], [0.14, 3.5, 28.53], [1.69, 4.96, 28.62], [3.36, 8.83, 6.75], [-5.05, 6.74, 6.53], [1.69, 10.27, 6.96], [-3.38, 4.77, 6.96], [1.68, 10.39, 9.04], [3.37, 8.35, 9.2], [-3.37, 4.92, 9.16], [-5.06, 6.38, 9.32], [-3.37, 4.93, 11.45], [1.68, 10.0, 11.61], [-5.05, 6.46, 11.61], [3.37, 7.98, 11.77], [-5.05, 6.54, 13.89], [-3.37, 4.52, 14.05], [3.37, 8.06, 14.05], [1.68, 9.59, 14.21], [3.37, 8.14, 16.33], [-5.05, 6.13, 16.49], [1.68, 9.67, 16.49], [-3.37, 4.11, 16.65], [1.68, 9.75, 18.76], [3.37, 7.73, 18.92], [-3.37, 4.2, 18.92], [-5.05, 5.72, 19.09], [-3.37, 4.28, 21.2], [1.68, 9.34, 21.36], [-5.05, 5.8, 21.36], [3.37, 7.32, 21.52], [-5.05, 5.88, 23.64], [-3.37, 3.87, 23.8], [3.37, 7.4, 23.8], [1.68, 8.93, 23.96], [3.35, 7.49, 26.04], [-5.05, 5.51, 26.25], [1.68, 8.94, 26.24], [3.38, 10.56, 26.42], [1.7, 9.1, 28.43], [0.02, 7.23, 29.02], [-0.04, 10.69, 28.46], [1.68, 12.08, 28.65], [-0.01, 1.75, 6.75], [-1.68, 6.74, 6.53], [-1.68, 3.19, 6.96], [-0.01, 4.77, 6.96], [-1.69, 3.31, 9.04], [0.0, 1.27, 9.2], [-0.0, 4.92, 9.16], [-1.69, 6.38, 9.32], [-0.0, 4.93, 11.45], [-1.68, 2.92, 11.61], [-1.68, 6.46, 11.61], [-0.0, 0.91, 11.77], [-1.68, 6.54, 13.89], [-0.0, 4.52, 14.05], [-0.0, 0.99, 14.05], [-1.68, 2.51, 14.21], [-0.0, 1.07, 16.33], [-1.68, 6.13, 16.49], [-1.68, 2.59, 16.49], [-0.0, 4.11, 16.65], [-1.68, 2.67, 18.76], [-0.0, 0.66, 18.92], [-0.0, 4.2, 18.92], [-1.68, 5.72, 19.09], [-0.0, 4.28, 21.2], [-1.68, 2.26, 21.36], [-1.68, 5.8, 21.36], [-0.0, 0.25, 21.52], [-1.68, 5.88, 23.64], [-0.0, 3.87, 23.8], [-0.0, 0.33, 23.8], [-1.68, 1.85, 23.96], [0.01, 0.41, 26.04], [-1.67, 5.51, 26.37], [-1.7, 1.89, 26.32], [-0.01, 3.47, 26.41], [-1.73, 1.96, 28.43], [3.35, 7.04, 29.05], [3.25, 10.56, 28.56], [-1.59, 5.06, 28.99], [1.65, 6.54, 41.18], [0.3, 9.38, 41.47], [0.31, 9.37, 38.36], [1.66, 6.54, 38.17], [1.62, 6.48, 34.97], [0.33, 9.36, 35.11], [0.27, 9.38, 32.13], [1.51, 6.46, 31.91], [-1.05, 12.2, 41.18], [4.35, 7.96, 41.47], [4.35, 7.95, 38.36], [-1.04, 12.2, 38.17], [-1.03, 12.18, 34.94], [4.31, 7.91, 35.15], [4.34, 7.97, 32.23], [-1.03, 12.2, 31.91], [0.3, 2.29, 41.18], [-1.04, 5.13, 41.47], [-1.04, 5.12, 38.36], [0.31, 2.3, 38.17], [0.27, 2.35, 34.95], [-1.05, 5.15, 35.17], [-1.28, 4.99, 31.2], [0.2, 2.43, 31.73], [-2.39, 7.95, 41.18], [3.0, 3.71, 41.47], [3.0, 3.71, 38.36], [-2.39, 7.96, 38.17], [-2.36, 7.91, 35.04], [3.02, 3.69, 34.99], [2.97, 3.7, 31.91], [-2.31, 7.81, 31.95], [3.0, 10.79, 41.18], [-5.09, 6.54, 41.47], [-5.08, 6.54, 38.36], [3.0, 10.79, 38.17], [3.04, 10.79, 35.03], [-5.09, 6.56, 35.13], [-5.07, 6.45, 32.19], [2.97, 10.75, 31.9]], "relaxed_positions_A": [[-0.01, 8.83, 6.75], [5.05, 6.74, 6.53], [-1.68, 10.27, 6.96], [-0.01, 11.84, 6.96], [-1.69, 10.39, 9.04], [0.0, 8.35, 9.2], [-0.0, 12.0, 9.16], [5.05, 6.38, 9.32], [0.0, 12.01, 11.45], [-1.68, 10.0, 11.61], [5.05, 6.46, 11.61], [0.0, 7.98, 11.77], [5.05, 6.54, 13.89], [0.0, 11.6, 14.05], [0.0, 8.06, 14.05], [-1.68, 9.59, 14.21], [0.0, 8.14, 16.33], [5.05, 6.13, 16.49], [-1.68, 9.67, 16.49], [0.0, 11.19, 16.65], [-1.68, 9.75, 18.76], [0.0, 7.73, 18.92], [0.0, 11.27, 18.92], [5.05, 5.72, 19.09], [0.0, 11.35, 21.2], [-1.68, 9.34, 21.36], [5.05, 5.8, 21.36], [0.0, 7.32, 21.52], [5.05, 5.88, 23.64], [0.0, 10.94, 23.8], [0.0, 7.4, 23.8], [-1.68, 8.93, 23.96], [0.01, 7.49, 26.09], [5.06, 5.55, 26.22], [-1.68, 8.96, 26.24], [0.0, 10.56, 26.37], [-1.67, 9.12, 28.41], [-3.41, 7.18, 28.95], [-3.34, 10.65, 28.44], [-1.7, 12.1, 28.62], [-3.38, 8.83, 6.75], [1.68, 6.74, 6.53], [1.69, 3.19, 6.96], [3.36, 4.77, 6.96], [1.68, 3.31, 9.04], [-3.37, 8.35, 9.2], [3.37, 4.92, 9.16], [1.68, 6.38, 9.32], [3.37, 4.93, 11.45], [1.68, 2.92, 11.61], [1.68, 6.46, 11.61], [-3.37, 7.98, 11.77], [1.68, 6.54, 13.89], [3.37, 4.52, 14.05], [-3.37, 8.06, 14.05], [1.68, 2.51, 14.21], [-3.37, 8.14, 16.33], [1.68, 6.13, 16.49], [1.68, 2.59, 16.49], [3.37, 4.11, 16.65], [1.68, 2.67, 18.76], [-3.37, 7.73, 18.92], [3.37, 4.2, 18.92], [1.68, 5.72, 19.09], [3.37, 4.28, 21.2], [1.68, 2.26, 21.36], [1.68, 5.8, 21.36], [-3.37, 7.32, 21.52], [1.68, 5.88, 23.64], [3.37, 3.87, 23.8], [-3.37, 7.4, 23.8], [1.68, 1.85, 23.96], [-3.36, 7.48, 26.09], [1.69, 5.52, 26.24], [1.69, 1.85, 26.23], [-3.35, 10.54, 26.35], [1.69, 2.01, 28.41], [-0.03, 0.06, 29.07], [0.13, 3.5, 28.49], [1.71, 4.97, 28.64], [3.36, 8.83, 6.75], [-5.05, 6.74, 6.53], [1.69, 10.27, 6.96], [-3.38, 4.77, 6.96], [1.68, 10.39, 9.04], [3.37, 8.35, 9.2], [-3.37, 4.92, 9.16], [-5.06, 6.38, 9.32], [-3.37, 4.93, 11.45], [1.68, 10.0, 11.61], [-5.05, 6.46, 11.61], [3.37, 7.98, 11.77], [-5.05, 6.54, 13.89], [-3.37, 4.52, 14.05], [3.37, 8.06, 14.05], [1.68, 9.59, 14.21], [3.37, 8.14, 16.33], [-5.05, 6.13, 16.49], [1.68, 9.67, 16.49], [-3.37, 4.11, 16.65], [1.68, 9.75, 18.76], [3.37, 7.73, 18.92], [-3.37, 4.2, 18.92], [-5.05, 5.72, 19.09], [-3.37, 4.28, 21.2], [1.68, 9.34, 21.36], [-5.05, 5.8, 21.36], [3.37, 7.32, 21.52], [-5.05, 5.88, 23.64], [-3.37, 3.87, 23.8], [3.37, 7.4, 23.8], [1.68, 8.93, 23.96], [3.36, 7.5, 26.07], [-5.06, 5.52, 26.25], [1.68, 8.94, 26.23], [3.37, 10.56, 26.43], [1.7, 9.12, 28.45], [0.03, 7.25, 28.97], [-0.03, 10.69, 28.45], [1.69, 12.09, 28.67], [-0.01, 1.75, 6.75], [-1.68, 6.74, 6.53], [-1.68, 3.19, 6.96], [-0.01, 4.77, 6.96], [-1.69, 3.31, 9.04], [0.0, 1.27, 9.2], [-0.0, 4.92, 9.16], [-1.69, 6.38, 9.32], [0.0, 4.93, 11.45], [-1.68, 2.92, 11.61], [-1.68, 6.46, 11.61], [0.0, 0.91, 11.77], [-1.68, 6.54, 13.89], [0.0, 4.52, 14.05], [0.0, 0.99, 14.05], [-1.68, 2.51, 14.21], [0.0, 1.07, 16.33], [-1.68, 6.13, 16.49], [-1.68, 2.59, 16.49], [0.0, 4.11, 16.65], [-1.68, 2.67, 18.76], [0.0, 0.66, 18.92], [0.0, 4.2, 18.92], [-1.68, 5.72, 19.09], [0.0, 4.28, 21.2], [-1.68, 2.26, 21.36], [-1.68, 5.8, 21.36], [0.0, 0.25, 21.52], [-1.68, 5.88, 23.64], [0.0, 3.87, 23.8], [0.0, 0.33, 23.8], [-1.68, 1.85, 23.96], [0.01, 0.42, 26.06], [-1.68, 5.52, 26.34], [-1.69, 1.87, 26.3], [0.0, 3.48, 26.41], [-1.71, 2.0, 28.43], [3.35, 7.07, 29.0], [3.26, 10.57, 28.52], [-1.6, 5.06, 29.0], [1.63, 6.52, 41.22], [0.29, 9.36, 41.52], [0.29, 9.35, 38.4], [1.64, 6.52, 38.21], [1.6, 6.48, 34.95], [0.31, 9.4, 35.1], [0.26, 9.34, 32.09], [1.46, 6.43, 31.93], [-1.06, 12.18, 41.22], [4.33, 7.94, 41.52], [4.33, 7.93, 38.4], [-1.06, 12.18, 38.21], [-1.06, 12.17, 34.89], [4.31, 7.91, 35.14], [4.27, 7.99, 32.21], [-1.03, 12.19, 31.91], [0.28, 2.27, 41.22], [-1.06, 5.11, 41.52], [-1.06, 5.1, 38.4], [0.29, 2.28, 38.21], [0.26, 2.35, 34.9], [-1.06, 5.1, 35.22], [-1.31, 4.98, 31.13], [0.16, 2.39, 31.8], [-2.41, 7.94, 41.22], [2.98, 3.69, 41.52], [2.99, 3.69, 38.4], [-2.41, 7.94, 38.21], [-2.38, 7.9, 35.03], [3.0, 3.67, 34.97], [2.93, 3.69, 31.86], [-2.33, 7.83, 31.98], [2.98, 10.77, 41.22], [-5.11, 6.53, 41.52], [-5.1, 6.52, 38.4], [2.99, 10.77, 38.21], [3.02, 10.8, 35.02], [-5.1, 6.54, 35.12], [-5.09, 6.47, 32.15], [2.93, 10.76, 31.98]], "largest_force_eV_per_A": 0.075}, "notes_on_the_results": {"warnings": ["The Fermi level has reached r²SCAN's own valence band, whose carriers hold it back, so the barriers are less sure. The edges are read just behind the relaxed atoms."]}, "run_times": ["structure search with the learned potential PET-MAD and D3 (200 atoms): 318 s on 16 vCPUs (AMD EPYC).", "r²SCAN+rVV10 potentials and edges of a bulk crystal in our DFT code (4 atoms): 5 s on 16 vCPUs (AMD EPYC).", "HSE06 band edges of a bulk crystal in our DFT code (4 atoms): 13 s on 16 vCPUs (AMD EPYC).", "r²SCAN+rVV10 relaxation of a slab in our DFT code, 3 runs (40 to 200 atoms): 33 to 837 s each on 16 vCPUs (AMD EPYC, Intel Xeon).", "r²SCAN+rVV10 single point of a slab in our DFT code (200 atoms): 315 s on 60 vCPUs (Intel Xeon).", "r²SCAN+rVV10 single point of a slab in our DFT code, 2 runs (40 to 160 atoms): 56 to 273 s each on 16 vCPUs (Intel Xeon)."]}